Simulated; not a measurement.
{"property": "segregation of a dopant, solute or vacancy to a planar fault", "host": "Si", "host_structure": "diamond-cubic", "fault": "coherent twin boundary on (1 1 1)", "guest": "Al on a site of Si, at a charge of −1", "series": ["Guests on sites of Si at the coherent twin boundary on (1 1 1) in diamond-cubic Si"], "definition": "A segregation energy is that of the cell with the guest at a site, less that with it at the reference, 8.2 Å from the fault's middle. A negative one means that the fault binds the guest. The cell has a uniform background of opposite charge, and no free carriers. The record is for this charge alone, which needn't be the stable one.", "method": "r²SCAN in VASP 6.6.1, with plane waves and PAW, in a fixed periodic cell of 288 sites, in which the faults lie 19 Å apart and the guest 13.3 Å from its images. The learned potential PET-MAD, which knows no charge, relaxed 24 starts, with the guest or its neighbours pushed off each site. r²SCAN relaxed every atom, from each ideal site, shaken and without symmetry. It took the PAW files Si and Al, and our own optimiser moved the atoms. Any Bader charges are critic2's, on VASP's grid, and any moments are within the PAW spheres. The plane waves had a cutoff of 350 eV, with Gaussian smearing of 0.01 eV, and energies are taken to zero width. The k-mesh was 2×2×1, shifted off Γ. Each final structure was run with and without spin, unless it had closed shells and a gap of over 0.4 eV, and the lower state kept. HSE06 and PBEsol repeated the main sites as single points on r²SCAN's structures, at 350 and 350 eV. The structures were scaled by 0.999 for PBEsol, which brings the pure host to that functional's own volume. HSE06 began from r²SCAN's spin, at the one k-point (¼, ¼, ¼) and with a coarser grid for the orbitals, and its energies add r²SCAN's change from those to its own mesh and grid. There is no spin–orbit coupling, and no vibration or temperature. Neighbours are listed out to 2.87 Å, or to 1.22 times the nearest one's distance if that is more. The clean fault's and the perfect crystal's values are from smaller cells, with their own meshes and cutoffs. VASP's warning BRMIX is harmless where it comes from starting a charged cell with neutral atoms' densities.", "known_errors": "No segregation energy has been checked against a measurement. Wider or longer cells moved ten guests' energies by 0.003 eV (3%) on average, and at most by 0.019. A search with about three times the starts, and harder shakes, changed one of 32 cases drawn at random by over 0.01 eV: an interstitial H, by 0.08. None of those guests had a lone pair. Any checks and tests that are quoted were made in another program, our DFT code, on like cells. On 33 cases in semiconductors, the two programs' segregation energies differed on average by 0.005 eV (2%) in r²SCAN and 0.004 (2%) in HSE06, and at most by 0.04 of 1.5 eV.", "segregation_energy_on_the_site_nearest_the_fault's_middle_eV": {"r2SCAN": -0.025, "HSE06": -0.028, "PBEsol": -0.023}, "agreement": "The methods agree on the sign. They span 0.005, or 20% of their mean size.", "sites": [{"height_ang": -1.19, "segregation_energy_eV": {"r2SCAN": -0.025, "HSE06": -0.028, "PBEsol": -0.023}, "r2SCAN": {"without_the_guest": {"stacking": "hexagonal", "neighbours_ang": "3 Si at 2.356, 1 Si at 2.374"}, "neighbours_ang": "3 Si at 2.415, 1 Si at 2.434", "move_off_the_site_ang": 0.01, "bader_charge_e": 1.9, "gap_on_a_mesh_that_misses_the_band_edges_eV": 0.7}}, {"height_ang": -1.97, "segregation_energy_eV": {"r2SCAN": -0.017, "HSE06": -0.016, "PBEsol": -0.016}, "r2SCAN": {"without_the_guest": {"stacking": "cubic", "neighbours_ang": "4 Si at 2.356"}, "neighbours_ang": "4 Si at 2.416", "move_off_the_site_ang": 0.01, "bader_charge_e": 1.9, "gap_on_a_mesh_that_misses_the_band_edges_eV": 0.7}}, {"height_ang": -4.33, "segregation_energy_eV": {"r2SCAN": -0.003}, "r2SCAN": {"without_the_guest": {"stacking": "cubic", "neighbours_ang": "4 Si at 2.355"}, "neighbours_ang": "4 Si at 2.412", "move_off_the_site_ang": 0.01, "bader_charge_e": 1.9, "gap_on_a_mesh_that_misses_the_band_edges_eV": 0.75}}, {"height_ang": -5.11, "segregation_energy_eV": {"r2SCAN": 0.004}, "r2SCAN": {"without_the_guest": {"stacking": "cubic", "neighbours_ang": "4 Si at 2.355"}, "neighbours_ang": "3 Si at 2.411, 1 Si at 2.416", "move_off_the_site_ang": 0.0, "bader_charge_e": 1.9, "gap_on_a_mesh_that_misses_the_band_edges_eV": 0.74}}, {"height_ang": -7.47, "segregation_energy_eV": {"r2SCAN": -0.001}, "r2SCAN": {"without_the_guest": {"stacking": "cubic", "neighbours_ang": "4 Si at 2.355"}, "neighbours_ang": "4 Si at 2.412", "move_off_the_site_ang": 0.0, "bader_charge_e": 1.9, "gap_on_a_mesh_that_misses_the_band_edges_eV": 0.77}}, {"height_ang": 8.25, "role": "the reference", "stands_at_eV": 0.0, "r2SCAN": {"without_the_guest": {"stacking": "cubic", "neighbours_ang": "4 Si at 2.355"}, "neighbours_ang": "3 Si at 2.412, 1 Si at 2.417", "move_off_the_site_ang": 0.0, "bader_charge_e": 1.9, "gap_on_a_mesh_that_misses_the_band_edges_eV": 0.76}}], "clean_fault_r2SCAN": {"energy_mJ_per_m2": 19.0, "expansion_along_the_normal_ang": 0.017, "volume_for_each_site_ang3": 20.14}, "perfect_crystal_r2SCAN": {"space_group": "Fd-3m (227)", "unstrained_cell_to_which_the_indices_refer": {"a_ang": 5.44, "b_ang": 5.44, "c_ang": 5.44, "alpha": 90.0, "beta": 90.0, "gamma": 90.0}, "bulk_modulus_at_fixed_shape_and_sites_GPa": 98, "unstrained_gap_on_its_own_denser_mesh_eV": 0.78}, "structures_r2SCAN": {"about": "The atoms are those nearest the guest, in Å from it, with z along the fault's normal.", "cell_ang": [[11.54, -6.663, 0.0], [0.0, 13.325, 0.0], [0.0, 0.0, 37.723]], "at_a_height_of_-1.19_ang": ["Al 0.000 0.000 0.000", "Si 1.970 1.137 -0.812", "Si 0.000 -2.275 -0.812", "Si -1.970 1.137 -0.812", "Si 0.000 0.000 2.434", "Si 1.946 3.337 -0.019", "Si 3.863 0.017 -0.018", "Si -1.917 -3.354 -0.018", "Si 1.917 -3.354 -0.018", "Si -3.863 0.017 -0.018", "Si -1.946 3.337 -0.019", "Si 0.000 -2.243 -3.150", "Si 1.944 1.122 -3.150", "Si -1.943 1.122 -3.150", "Si 1.920 1.108 3.179", "Si 0.000 -2.218 3.179", "Si -1.921 1.109 3.179"], "at_the_reference": ["Al 0.000 0.000 0.000", "Si 1.970 1.137 -0.803", "Si -1.970 1.137 -0.803", "Si -0.001 -2.275 -0.804", "Si 0.000 0.000 2.417", "Si -1.920 -1.108 3.161", "Si 1.920 -1.108 3.161", "Si 1.944 3.337 -0.012", "Si 3.862 0.015 -0.012", "Si -1.918 -3.352 -0.012", "Si 1.918 -3.352 -0.012", "Si -3.862 0.015 -0.012", "Si 0.000 2.218 3.161", "Si -1.943 1.122 -3.144", "Si -1.944 3.337 -0.012", "Si 1.944 1.121 -3.144", "Si 0.000 -2.245 -3.144"]}, "run_times": ["r²SCAN relaxation of the perfect crystal, in VASP (2 atoms): 40 s on 16 vCPUs (AMD EPYC).", "r²SCAN relaxation of a fault, with single points of it and of the perfect crystal, in VASP (24 atoms): 175 s on 32 vCPUs (Intel Xeon).", "a search of a guest's sites and forms on the learned potential PET-MAD (288 atoms): 111 s on 16 vCPUs (AMD EPYC).", "r²SCAN runs of the wide cell without a guest, in VASP, 2 runs (288 atoms): 933 to 2,987 s each on 32 vCPUs (AMD EPYC, Intel Xeon).", "r²SCAN relaxation and single point of a guest at one site, in VASP, 6 runs (288 atoms): 2,478 to 3,269 s each on 32 vCPUs (AMD EPYC).", "HSE06 single points on r²SCAN's structures, in VASP, 3 runs (288 atoms): 12,344 to 18,993 s each on 32 vCPUs (AMD EPYC).", "PBEsol search for the perfect crystal's volume, in VASP (2 atoms): 10 s on 16 vCPUs (Intel Xeon).", "PBEsol single points on r²SCAN's structures, in VASP, 3 runs (288 atoms): 639 to 767 s each on 32 vCPUs (AMD EPYC)."]}